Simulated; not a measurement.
{"series": "Clusters of 5 Ta atoms", "what_changes": "the substrate", "about": "These values are gathered from the members' own records, and the series may have further members that aren't given here. A pair of members is compared in the methods that have both. The methods disagree on it if two put it in opposite orders, each by more than any stated margin, and it's otherwise too close to tell if one is within that margin. Signs are counted likewise. A percentage is null where the mean size is within the margin. Agreement between methods doesn't show that they're right.", "quantities": [{"quantity": "heaped less flat, for the whole cluster (positive if flat is lower), in eV", "methods_and_checks": ["Slab DFT in our DFT code, on the lowest flat and heaped clusters that a search with learned potentials and DFT found. Each semilocal method relaxed those, and any hybrid's or VASP's values are single points. A positive binding is a gain. One that breaks or much stretches a bond of the slab counts as reacted, and is used only where no other was found, or where most clusters react. A cluster is heaped if an atom sits on top of others, or stands over 1.2 Å above one and clearly further from the slab, so an upright one counts. Any other is called flat, and can be tilted, puckered or even three-dimensional. Either may be a saddle. This method missed our own marks against measurements. In r²SCAN+rVV10, dimers' binding on metals had a median error of 47% (0.09 eV; always guessing the measured median gives 34%), too strong in 6 of 14, with the right sign in 10 of 11 changes over 0.1 eV. Lone atoms' binding, nearly all on metals, had a median error of 26% (0.53 eV; always guessing the measured median gives 15%), too strong in 21 of 26, with the right sign in 48 of 62 changes over 0.1 eV. Whether the flat cluster of six is the lower gave the observed wetting in 50 of 59 pairs, and wrongly said 'wets' in 9 and 'does not wet' in 0, while guessing that metals alone are wetted gets 50. No nitride, silica or passivated face was among these. The search can miss a form's lowest cluster, and the slab, its mesh or a sheet's cell can be too small. A search of twice the effort from another seed, on 25 random pairs whose surface mostly stays intact, ended over 0.1 eV lower for 8 of 129 structures and as much higher for 1 (by at most 1.2 eV, or 11% of that one's binding against free atoms). It found 6 forms that the first hadn't, and missed 3. With a denser mesh (and a metal one layer thicker) or a wider sheet, the binding per atom of 12 clusters of four against free atoms moved by at most 0.09 eV (2%). Heaped less flat moved by at most 0.11 eV (10% of its mean size), but for one case whose new search missed the lowest heap, by 2.0 eV."], "members": [{"member": "Al(111)", "note": "A reacted structure lies 3.0 eV lower in r²SCAN+rVV10. Its own record lists doubts.", "r²SCAN+rVV10": 0.05}, {"member": "Cu(100)", "r²SCAN+rVV10": -0.34, "RPBE": -0.71, "PBEsol": -0.35}, {"member": "Cu(111)", "note": "Its own record lists doubts.", "r²SCAN+rVV10": -0.24, "RPBE": -0.63, "PBEsol": -0.24}, {"member": "Ir(111)", "note": "Its own record lists doubts.", "r²SCAN+rVV10": 1.09, "RPBE": 0.8, "PBEsol": 0.99}, {"member": "Mo(110)", "r²SCAN+rVV10": 1.44, "RPBE": 1.36, "PBEsol": 1.5}, {"member": "Pt(111)", "note": "A reacted structure lies 3.6 eV lower in r²SCAN+rVV10. Its own record lists doubts.", "r²SCAN+rVV10": 0.68, "RPBE": 0.38, "PBEsol": 0.78}, {"member": "Rh(111)", "note": "Its own record lists doubts.", "PBEsol": 0.98, "r²SCAN+rVV10": 1.1, "RPBE": 0.79}, {"member": "Ru(0001)", "note": "Its own record lists doubts.", "r²SCAN+rVV10": 1.54, "RPBE": 1.2, "PBEsol": 1.38}, {"member": "Ti(0001)", "note": "In r²SCAN+rVV10 its lone adatom is another, from a wider search. Its own record lists doubts.", "PBEsol": 1.3, "r²SCAN+rVV10": 1.29, "RPBE": 1.25}, {"member": "TiN(111), with a full layer of O in the places of the next N", "note": "Its flat form's atoms differ in height by 0.9 Å, so that form isn't a level layer. A reacted structure lies 4.6 eV lower in r²SCAN+rVV10. Its own record lists doubts.", "r²SCAN+rVV10": -1.04}, {"member": "W(110)", "r²SCAN+rVV10": 1.67, "RPBE": 1.52, "PBEsol": 1.65}, {"member": "a free monolayer of MoS₂, with one top S in 16 missing", "note": "Its flat form's atoms differ in height by 1.2 Å, so that form isn't a level layer. A reacted structure lies 3.1 eV lower in r²SCAN+rVV10. Its own record lists doubts.", "r²SCAN+rVV10": -0.76, "PBEsol": -0.63, "rev-vdW-DF2": -1.11}, {"member": "bare CoSi₂(111), ending in a Si–Co–Si trilayer", "note": "Its own record lists doubts.", "r²SCAN+rVV10": 0.46, "RPBE": -0.05}, {"member": "bare GaN(10-10)", "note": "A reacted structure lies 1.8 eV lower in r²SCAN+rVV10. Its own record lists doubts.", "r²SCAN+rVV10": 0.72, "PBEsol": 0.51, "rev-vdW-DF2": 0.55}, {"member": "bare MgO(100)", "note": "Its flat form's atoms differ in height by 1.1 Å, so that form isn't a level layer. Its own record lists doubts.", "r²SCAN+rVV10": -2.37, "PBEsol": -2.46, "rev-vdW-DF2": -2.36}, {"member": "bare RuAl(110)", "note": "Its own record lists doubts.", "PBEsol": 0.58, "r²SCAN+rVV10": 0.78, "RPBE": 0.2}, {"member": "bare Si(100), with buckled dimers (p(2×2))", "note": "Its flat form's atoms differ in height by 1.9 Å, so that form isn't a level layer. A reacted structure lies 1.3 eV lower in r²SCAN+rVV10. In rev-vdW-DF2 its lone adatom is another, from a wider search. Its own record lists doubts.", "r²SCAN+rVV10": -0.23, "PBEsol": -0.52}, {"member": "bare TaC(100)", "note": "Its own record lists doubts.", "r²SCAN+rVV10": -0.04, "RPBE": -0.12}, {"member": "bare TiC(100)", "note": "Its own record lists doubts.", "r²SCAN+rVV10": 0.26, "RPBE": 0.07, "PBEsol": 0.32}, {"member": "bare TiN(100)", "note": "Its own record lists doubts.", "r²SCAN+rVV10": -0.09, "RPBE": -0.44, "PBEsol": -0.07}, {"member": "bare TiN(111), ending in Ti", "note": "Its own record lists doubts.", "PBEsol": 1.01, "r²SCAN+rVV10": 0.98, "RPBE": 0.86}, {"member": "bare ZrN(100)", "note": "Its own record lists doubts.", "r²SCAN+rVV10": -0.11, "RPBE": -0.5, "PBEsol": -0.21}, {"member": "bare cubic TaN(100), distorted", "note": "A reacted structure lies 1.0 eV lower in PBEsol. Its own record lists doubts.", "PBEsol": 0.3, "r²SCAN+rVV10": 0.2, "RPBE": -0.08}, {"member": "bare monoclinic HfO₂(-111)", "note": "Its own record lists doubts.", "r²SCAN+rVV10": -1.08, "PBEsol": -1.07, "rev-vdW-DF2": -1.12}, {"member": "bare rutile TiO₂(110)", "note": "A reacted structure lies 1.0 eV lower in r²SCAN+rVV10. Its own record lists doubts.", "r²SCAN+rVV10": -1.58, "PBEsol": -1.48, "rev-vdW-DF2": -1.55}, {"member": "bare tetragonal W₂N(001), of the β-Mo₂N type", "note": "A reacted structure lies 2.5 eV lower in PBEsol. Its own record lists doubts.", "PBEsol": 0.29, "r²SCAN+rVV10": 0.45, "RPBE": 0.08}, {"member": "bare α-Al₂O₃(0001)", "note": "Its flat form's atoms differ in height by 1.8 Å, so that form isn't a level layer.", "r²SCAN+rVV10": 0.02, "PBEsol": -0.27, "rev-vdW-DF2": -0.26}, {"member": "bare β-Mo₂N(001)", "note": "Its own record lists doubts.", "PBEsol": -0.08, "r²SCAN+rVV10": -0.13, "RPBE": -0.32}, {"member": "bare β-Si₃N₄(0001)", "note": "Its flat form's atoms differ in height by 1.1 Å, so that form isn't a level layer. A reacted structure lies 0.6 eV lower in r²SCAN+rVV10. Its own record lists doubts.", "r²SCAN+rVV10": 1.51}, {"member": "bare θ-TaN(0001), ending in Ta", "note": "Its own record lists doubts.", "PBEsol": 1.34, "r²SCAN+rVV10": 1.26, "RPBE": 1.13}, {"member": "graphene", "note": "Its own record lists doubts.", "r²SCAN+rVV10": -2.35, "PBEsol": -2.21, "rev-vdW-DF2": -2.26}, {"member": "hydroxylated α-Al₂O₃(0001), with 15.3 bridging OH per nm²", "note": "Its flat form's atoms differ in height by 1.1 Å, so that form isn't a level layer. A reacted structure lies 2.1 eV lower in r²SCAN+rVV10. Its own record lists doubts.", "r²SCAN+rVV10": -3.19, "PBEsol": -2.92, "rev-vdW-DF2": -2.96}, {"member": "monolayer 1T-HfS₂", "note": "Its own record lists doubts.", "r²SCAN+rVV10": -1.04, "rev-vdW-DF2": -1.01}, {"member": "monolayer MoSe₂", "note": "Its flat form's atoms differ in height by 0.8 Å, so that form isn't a level layer. A reacted structure lies 2.5 eV lower in r²SCAN+rVV10. Its own record lists doubts.", "r²SCAN+rVV10": -1.84, "PBEsol": -1.93, "rev-vdW-DF2": -1.93}, {"member": "monolayer MoS₂", "note": "A reacted structure lies 5.1 eV lower in r²SCAN+rVV10. Its own record lists doubts.", "r²SCAN+rVV10": -1.25, "PBEsol": -1.26, "rev-vdW-DF2": -1.73}, {"member": "monolayer MoTe₂", "note": "Its flat form's atoms differ in height by 0.9 Å, so that form isn't a level layer. Its own record lists doubts.", "r²SCAN+rVV10": -2.15, "PBEsol": -1.96, "rev-vdW-DF2": -1.92}, {"member": "monolayer WSe₂", "note": "Its flat form's atoms differ in height by 1.3 Å, so that form isn't a level layer. A reacted structure lies 2.1 eV lower in r²SCAN+rVV10. Its own record lists doubts.", "r²SCAN+rVV10": -2.11, "PBEsol": -2.2, "rev-vdW-DF2": -2.06}, {"member": "monolayer WS₂", "note": "Its flat form's atoms differ in height by 0.8 Å, so that form isn't a level layer. Its own record lists doubts.", "r²SCAN+rVV10": -1.96, "PBEsol": -2.05, "rev-vdW-DF2": -2.04}, {"member": "monolayer h-BN", "note": "In PBEsol its lone adatom is another, from a wider search. Its own record lists doubts.", "r²SCAN+rVV10": -1.15, "PBEsol": -0.94, "rev-vdW-DF2": -1.12}, {"member": "α-cristobalite SiO₂(101) with 4.9 single silanols per nm²", "note": "Its flat form's atoms differ in height by 1.3 Å, so that form isn't a level layer. A reacted structure lies 3.9 eV lower in r²SCAN+rVV10. Its own record lists doubts.", "PBEsol": -2.84, "rev-vdW-DF2": -2.99}]}, {"quantity": "binding per atom, against lone adatoms, in eV"}, {"quantity": "energy per atom over the bulk metal, in eV"}]}